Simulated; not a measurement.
{"formula": "Ca5Bi3O12", "space_group": "P-62m", "property": "Bader charges", "method": {"name": "r²SCAN, with Bader's analysis of the density", "program": "our DFT code", "known_error": "In our tests on over 100 crystals, our DFT code's and VASP's mean charges of an element differed by 0.01 e in the median, and by about 0.3 e at most, in perchlorates, where our DFT code's match a calculation with all the electrons."}, "notes": ["Sites are numbered by element in the order of the structure's list, and are given only where an element's atoms differ by 0.05 e or more.", "A Bader charge is not an oxidation state: in a salt it's usually smaller, and in an alloy it also counts how the atoms share the space.", "Our own script averages the atoms' charges, and gives any maximum of the density on a bond between two like atoms of a non-metal or metalloid to those atoms.", "Electrons between the atoms, as in an electride, count as an atom's unless the density has a maximum there.", "The values leave out spin–orbit coupling."], "caution": "The crystal's structure or ground state is in some doubt; see the notes after the results.", "values": {"mean_charges_e": {"Ca": 1.6, "Bi": 2.39, "O": -1.27}, "charges_of_unlike_sites_e": {"O1": -1.22, "O2": -1.24, "O3": -1.3}, "mean_basin_volumes_Å3": {"Ca": 11.9, "Bi": 13.7, "O": 14.6}}, "structure": {"cell": {"a": 9.691, "c": 3.401}, "sites": [["Ca", "2c", "1/3", "2/3", 0], ["Ca", "3f", 0.2857, 0, 0], ["Bi", "3g", 0.6618, 0, 0.5], ["O", "3f", 0.5239, 0, 0], ["O", "3f", 0.807, 0, 0], ["O", "6k", 0.1989, 0.4489, 0.5]], "relaxed_in": "r²SCAN", "starting_structure": "a guess, made by putting other elements into another crystal's structure, and relaxing or resizing it with learned potentials"}, "ground_state": {"method": "r²SCAN", "program": "our DFT code", "energy_above_hull_meV_per_atom": 7, "magnetic_order": "none"}, "notes_on_the_results": {"notes": ["The remaining notes are on the crystal's structure and ground state.", "By the formula's charges, its Bi has a partly filled s shell, so in the real crystal those ions may split into two valences and open a gap. In our tests BaBiO₃, SrBiO₃ and BiO₂ were metals with one Bi site, but had gaps in lower forms with two."]}, "run_times": {"this_property": ["Our DFT code, r²SCAN single point with Bader charges (20 atoms, 375 k-points): 39 s on 4 vCPUs (AMD EPYC)."]}}